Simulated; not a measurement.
{"material": "P6₃/mmc Ti₃Al(20-21) on I-4 ZnGa₂Se₄(100)", "family": "metals on semiconductors and insulators", "design": {"substrate": "ZnGa2Se4", "film": "Ti3Al", "fit": 1}, "method": "One abrupt interface between two stoichiometric slabs in vacuum, at 0 K, with the film strained to the substrate. Indices are on the axes of each space group's standard setting. Each crystal was relaxed beforehand in r²SCAN+rVV10 in VASP. The learned potential PET-MAD ranked its faces and endings, and with D3 chose the arrangement, and but for magnetic metals and some other magnets set the film's thinning and inner displacements and each slab's far face, which DFT holds as they are. r²SCAN+rVV10 in our DFT code (PAW, 480 eV, dipole correction) relaxed up to 6 Å on each side of the interface, and the same atoms of each slab alone, for up to three pairs of endings. The values are those of the pair with the highest work of separation less the cost of its two cuts, which is the potential's less what the bare slabs gain in DFT. Band edges are those of the unstrained bulk crystals in HSE06, plus any spin–orbit shift from r²SCAN in VASP, lined up by the atoms' potentials in each slab's middle, and followed to the interface along any field there.", "check_against_measurements": {"summary": "The barriers were compared with published measurements on 249 pairs, whatever face was measured and with a pair's two barriers related by its measured gap, and were 0.45 eV off for electrons and 0.53 for holes (root mean square), with the largest misses on wide gaps. Their differences between two substrates under one metal beat predicting none, though for electrons only narrowly without the gaps of over 5 eV, but those between two metals on one substrate didn't: they were 0.44 eV off against 0.38, though 70% of those measured at 0.2 eV or more had the right sign. The works were compared with those of 62 pairs, mostly from liquid drops on ceramics or glass and then raised by 28% (the median by which the solid metals' calculated surface energies exceed their liquids' measured surface tensions), and were 0.76 J/m² too high on average, most of all on nitrides, SiC and diamond, and their differences were worse than predicting none (1.04 against 0.54 J/m²). The dipole is unchecked. Where two metals' barriers were calculated to differ by 0.65 eV or more, the measured difference was typically a third of that, so a ranking of metals is the calculation's, and may not hold in real contacts. The 25 electron barriers that were calculated at 0.6 eV or less, with 1.5 eV or more for holes, were 0.5 eV too low on average. About a fifth of the library was added after this comparison: most of its magnets, ordered alloys and semimetals, every crystal of over 24 atoms, and those with Pr, Nd or a noble gas. Eleven electron barriers with those metals, seven of them Cr's, were then 0.77 eV off, or 0.43 without Cr on BN, which was 2.2 eV too low. Three more were stopped unfinished.", "properties": {"electron barrier": {"bar": "missed, with an error in a change of substrate of 0.63 eV, against a bar of 0.40 and 1.31 for predicting no change", "least_change_taken_as_resolved": "0.65 eV"}, "hole barrier": {"bar": "missed, with an error in a change of substrate of 0.80 eV, against a bar of 0.40 and 1.71 for predicting no change", "least_change_taken_as_resolved": "0.8 eV"}}, "failed": {"a barrier's change between two metals on one substrate": "an error of 0.44 eV, against a bar of 0.40 and 0.38 for predicting no change", "work of separation": "an error in a change of 1.04 J/m², against a bar of 0.45 and 0.54 for predicting no change"}}, "known_limit": "Against measurements of liquid metals on crystals with a gap, this method's works of separation did worse than predicting no change. They are those of ideal, clean faces, and can be many times the measured ones, above all on diamond, SiC and nitrides. Our DFT code often warns that a k-mesh, which is shifted off Γ, lacks the crystal's symmetry. For 107 bulk crystals with that warning, the HSE06 gaps were within 0.1 eV of VASP's. Its effect on the slabs is untested.", "warnings": ["Nothing tests how far the two crystals would react in time, or whether this interface could be grown. Other faces, endings or oxygen contents can give very different values."], "caution": "Some of these results are doubtful; see the notes after them.", "substrate": {"formula": "ZnGa2Se4", "space_group": "I-4", "lattice_lengths_A": [5.533, 5.533, 10.876], "face": "(100)", "cells_in_the_ending": 1, "outer_planes_before_relaxing": "Se₂, ZnGa₂ at 1.5 Å, Se₄ at 2.9 Å (the cut goes through a plane of Se₄, and leaves it partly filled, with Se₂)", "on_the_relaxed_bare_face": "each element's outermost atom lies at a depth of 0.0 Å for Se, 1.3 Å for Ga and 1.8 Å for Zn", "hse06_gap_eV": 2.43, "r2scan_rvv10_gap_without_spin_orbit_coupling_eV": 2.05, "spin_orbit_coupling_included": true, "bare_ionisation_energy_eV": 6.77, "bare_electron_affinity_eV": 4.34}, "film": {"formula": "Ti3Al", "space_group": "P6_3/mmc", "lattice_lengths_A": [5.74, 5.74, 4.624], "face": "(20-21)", "cells_in_the_ending": 1, "outer_planes_before_relaxing": "Ti₃Al, Ti₃Al at 0.4 Å, Ti₃Al at 2.2 Å, Ti₃Al at 2.6 Å", "on_the_relaxed_bare_face": "each element's outermost atom lies at a depth of 0.0 Å for Al and 0.1 Å for Ti", "note": "The lattice lengths are the unstrained crystal's, and the bare levels the strained film's.", "bare_work_function_eV": 4.28}, "fit": "2 cells of Ti₃Al(20-21) on 2 of ZnGa₂Se₄(100), with [1-210] along [010], in 120.3 Å² and 194 atoms; the film is strained by +3.6% and −3.6% in the plane and +0.5% along its normal", "values": {"electron_barrier_eV": 0.97, "hole_barrier_eV": 1.45, "work_of_separation_J_per_m2": 1.92, "shortest_distance_across_A": 2.45, "interface_dipole_eV": -1.04}, "standard_errors": {}, "definitions": {"electron_barrier_eV": "The substrate's conduction edge less the Fermi level.", "hole_barrier_eV": "The Fermi level less the substrate's valence edge.", "work_of_separation_J_per_m2": "The energy to part the interface into two relaxed slabs, with the film still strained.", "shortest_distance_across_A": "The shortest distance between an atom of the substrate and one of the film.", "interface_dipole_eV": "How far joining raises the film's levels against the substrate's, from where a common vacuum level puts them."}, "search": ["the learned potential PET-MAD, with D3's dispersion, relaxed 32 placings, and has a work of separation of 2.04 J/m² for this one", "ZnGa₂Se₄ ends, before relaxing and in one cell of its face, in Se₂, ZnGa₂ at 1.5 Å, Se₄ at 2.9 Å (the cut goes through a plane of Se₄, and leaves it partly filled, with Se₂)", "Ti₃Al ends, before relaxing and in one cell of its face, in Ti₃Al, Ti₃Al at 0.4 Å, Ti₃Al at 2.2 Å, Ti₃Al at 2.6 Å"], "other_endings": [], "bonding": "shortest distance across 2.45 Å (Al–Se, the film's atom first); contacts within 1.17 times their covalent radii and 0.7 Å of both atoms' shortest: Al–Se 0.8 per nm² at 2.45 Å, Ti–Se 11.6 per nm² at 2.50–3.03 Å, Al–Zn 1.7 per nm² at 2.68–2.72 Å, Ti–Ga 3.3 per nm² at 2.70–2.93 Å, Ti–Zn 2.5 per nm² at 2.81–3.15 Å", "structure": {"cell_A": [[5.533, 0.0, 0.0], [0.0, 21.753, 0.0], [0.0, 0.0, 46.08]], "symbols": "Se Se Zn Ga Ga Se Se Se Se Zn Ga Ga Se Se Se Se Zn Ga Ga Se Se Se Se Zn Ga Ga Se Se Se Se Zn Ga Ga Se Se Se Se Zn Ga Ga Se Se Se Se Zn Ga Ga Se Se Se Se Zn Ga Ga Se Se Se Se Zn Ga Ga Se Se Se Se Zn Ga Ga Se Se Se Se Zn Ga Ga Se Se Se Se Zn Ga Ga Se Se Se Se Zn Ga Ga Se Se Se Se Zn Ga Ga Se Se Ti Ti Al Ti Ti Al Ti Ti Ti Ti Al Ti Ti Al Ti Ti Ti Ti Al Ti Ti Al Ti Ti Ti Ti Al Ti Ti Al Ti Ti Ti Ti Al Ti Ti Al Ti Ti Ti Ti Al Ti Ti Al Ti Ti Ti Ti Al Ti Ti Al Ti Ti Ti Ti Al Ti Ti Al Ti Ti Ti Ti Al Ti Ti Al Ti Ti Ti Ti Al Ti Ti Al Ti Ti Ti Ti Al Ti Ti Al Ti Ti Ti Ti Al Ti Ti Al Ti Ti", "substrate_atoms": 98, "positions_from_the_learned_potential_A": [[1.45, 1.27, 7.07], [4.11, 4.16, 7.17], [0.33, 0.43, 8.91], [5.2, 5.01, 9.0], [2.74, 2.65, 8.42], [4.11, 6.92, 9.94], [1.46, 9.43, 9.98], [1.4, 3.94, 10.13], [4.12, 1.5, 10.14], [2.76, 5.48, 11.45], [2.79, 21.74, 11.43], [0.01, 8.17, 11.45], [1.34, 1.43, 12.75], [4.23, 4.01, 12.78], [4.06, 9.43, 12.89], [1.44, 6.89, 12.92], [0.0, 0.0, 14.22], [0.0, 5.44, 14.22], [2.77, 2.72, 14.22], [4.1, 6.89, 15.51], [1.47, 9.43, 15.54], [1.29, 3.99, 15.65], [4.2, 1.45, 15.69], [2.77, 5.44, 16.98], [2.77, 0.0, 16.98], [0.0, 8.16, 16.98], [1.33, 1.45, 18.28], [4.24, 3.99, 18.31], [4.06, 9.43, 18.42], [1.44, 6.89, 18.45], [0.0, 0.0, 19.75], [0.0, 5.44, 19.75], [2.77, 2.72, 19.75], [4.08, 6.95, 20.97], [1.46, 9.37, 21.03], [1.3, 4.0, 21.19], [4.23, 1.45, 21.23], [2.65, 5.61, 22.44], [2.9, 21.64, 22.48], [5.53, 8.14, 22.49], [1.37, 1.24, 23.75], [4.35, 4.3, 23.61], [4.08, 9.33, 24.01], [1.31, 6.92, 24.07], [0.71, 21.33, 25.57], [4.94, 5.89, 25.42], [2.9, 2.78, 24.67], [1.79, 4.13, 26.38], [4.53, 1.76, 26.16], [1.45, 12.15, 7.07], [4.11, 15.04, 7.17], [0.33, 11.3, 8.91], [5.2, 15.89, 9.0], [2.74, 13.53, 8.42], [4.11, 17.79, 9.94], [1.46, 20.3, 9.98], [1.4, 14.82, 10.13], [4.12, 12.37, 10.14], [2.76, 16.36, 11.45], [2.79, 10.86, 11.43], [0.01, 19.05, 11.45], [1.34, 12.3, 12.75], [4.23, 14.89, 12.78], [4.06, 20.3, 12.89], [1.44, 17.76, 12.92], [0.0, 10.88, 14.22], [0.0, 16.31, 14.22], [2.77, 13.6, 14.22], [4.1, 17.76, 15.51], [1.47, 20.3, 15.54], [1.29, 14.87, 15.65], [4.2, 12.33, 15.69], [2.77, 16.31, 16.98], [2.77, 10.88, 16.98], [0.0, 19.03, 16.98], [1.33, 12.33, 18.28], [4.24, 14.87, 18.31], [4.06, 20.3, 18.42], [1.44, 17.76, 18.45], [0.0, 10.88, 19.75], [0.0, 16.31, 19.75], [2.77, 13.6, 19.75], [4.12, 17.84, 21.04], [1.48, 20.27, 21.09], [1.31, 14.89, 21.19], [4.18, 12.28, 21.24], [2.65, 16.5, 22.48], [2.78, 10.75, 22.49], [0.03, 19.03, 22.59], [1.2, 11.96, 23.84], [4.3, 15.0, 23.49], [4.19, 20.33, 24.09], [1.28, 17.72, 24.18], [0.34, 10.14, 25.65], [4.86, 16.48, 25.4], [2.73, 13.6, 24.54], [1.72, 14.93, 26.33], [4.16, 12.51, 26.18], [0.41, 1.8, 38.97], [3.24, 1.8, 38.96], [4.58, 18.09, 39.01], [1.81, 18.21, 38.98], [4.58, 20.96, 38.81], [1.81, 21.1, 38.71], [3.24, 4.78, 38.69], [0.39, 4.78, 38.7], [0.45, 19.41, 36.9], [3.19, 19.41, 36.9], [1.82, 3.08, 36.91], [4.58, 3.15, 36.83], [1.81, 5.93, 36.59], [4.58, 6.03, 36.54], [3.21, 0.57, 36.57], [0.42, 0.57, 36.57], [3.2, 4.35, 34.69], [0.43, 4.35, 34.68], [1.81, 20.66, 34.7], [4.58, 20.72, 34.61], [1.81, 1.79, 34.42], [4.58, 1.84, 34.35], [3.18, 18.15, 34.36], [0.44, 18.15, 34.36], [3.19, 0.17, 32.48], [0.41, 0.17, 32.49], [4.59, 5.61, 32.52], [1.82, 5.68, 32.43], [1.8, 19.33, 32.26], [4.56, 19.39, 32.16], [0.44, 3.08, 32.18], [3.21, 3.08, 32.17], [3.14, 17.75, 30.26], [0.4, 17.75, 30.32], [4.58, 1.4, 30.27], [1.8, 1.53, 30.24], [4.6, 4.29, 30.04], [1.83, 4.39, 29.99], [0.44, 20.61, 30.02], [3.21, 20.63, 29.97], [0.4, 2.71, 28.12], [3.2, 2.73, 28.15], [4.58, 18.95, 28.14], [1.79, 19.19, 27.95], [4.69, 21.69, 27.87], [1.87, 0.19, 27.9], [3.33, 5.67, 27.85], [0.46, 5.68, 27.93], [3.17, 12.68, 38.97], [0.47, 12.68, 38.96], [1.81, 7.22, 39.01], [4.58, 7.34, 38.98], [1.81, 10.09, 38.81], [4.58, 10.23, 38.71], [0.47, 15.66, 38.69], [3.15, 15.66, 38.7], [3.21, 8.54, 36.9], [0.42, 8.54, 36.9], [4.58, 13.96, 36.91], [1.82, 14.03, 36.83], [4.58, 16.81, 36.59], [1.81, 16.9, 36.54], [0.44, 11.45, 36.57], [3.19, 11.45, 36.57], [0.44, 15.22, 34.69], [3.2, 15.22, 34.68], [4.58, 9.78, 34.7], [1.82, 9.84, 34.61], [4.58, 12.66, 34.42], [1.81, 12.72, 34.35], [0.42, 7.27, 34.36], [3.21, 7.27, 34.36], [0.44, 11.05, 32.49], [3.19, 11.04, 32.49], [1.8, 16.48, 32.53], [4.56, 16.54, 32.43], [4.61, 8.46, 32.25], [1.84, 8.53, 32.15], [3.17, 13.96, 32.18], [0.42, 13.96, 32.19], [0.44, 6.91, 30.27], [3.24, 6.89, 30.27], [1.81, 12.29, 30.28], [4.57, 12.41, 30.27], [1.76, 15.16, 30.1], [4.54, 15.24, 29.93], [3.26, 9.78, 29.93], [0.53, 9.75, 30.01], [3.08, 13.65, 28.15], [0.36, 13.57, 28.08], [1.9, 8.12, 28.11], [4.68, 8.27, 27.87], [1.96, 10.95, 27.8], [4.76, 10.97, 28.0], [0.51, 16.51, 27.91], [3.27, 16.54, 27.77]], "relaxed_positions_A": [[1.45, 1.27, 7.07], [4.11, 4.16, 7.17], [0.33, 0.43, 8.91], [5.2, 5.01, 9.0], [2.74, 2.65, 8.42], [4.11, 6.92, 9.94], [1.46, 9.43, 9.98], [1.4, 3.94, 10.13], [4.12, 1.5, 10.14], [2.76, 5.48, 11.45], [2.79, 21.74, 11.43], [0.01, 8.17, 11.45], [1.34, 1.43, 12.75], [4.23, 4.01, 12.78], [4.06, 9.43, 12.89], [1.44, 6.89, 12.92], [0.0, 0.0, 14.22], [0.0, 5.44, 14.22], [2.77, 2.72, 14.22], [4.1, 6.89, 15.51], [1.47, 9.43, 15.54], [1.29, 3.99, 15.65], [4.2, 1.45, 15.69], [2.77, 5.44, 16.98], [2.77, 0.0, 16.98], [0.0, 8.16, 16.98], [1.33, 1.45, 18.28], [4.24, 3.99, 18.31], [4.06, 9.43, 18.42], [1.44, 6.89, 18.45], [0.0, 0.0, 19.75], [0.0, 5.44, 19.75], [2.77, 2.72, 19.75], [4.08, 6.95, 20.96], [1.46, 9.36, 21.02], [1.3, 3.99, 21.18], [4.23, 1.45, 21.22], [2.65, 5.6, 22.44], [2.89, 21.63, 22.47], [5.51, 8.13, 22.5], [1.36, 1.22, 23.76], [4.35, 4.26, 23.58], [4.07, 9.35, 23.99], [1.31, 6.9, 24.05], [0.65, 21.32, 25.58], [4.98, 5.77, 25.42], [2.89, 2.76, 24.67], [1.86, 4.13, 26.4], [4.54, 1.72, 26.13], [1.45, 12.15, 7.07], [4.11, 15.04, 7.17], [0.33, 11.3, 8.91], [5.2, 15.89, 9.0], [2.74, 13.53, 8.42], [4.11, 17.79, 9.94], [1.46, 20.3, 9.98], [1.4, 14.82, 10.13], [4.12, 12.37, 10.14], [2.76, 16.36, 11.45], [2.79, 10.86, 11.43], [0.01, 19.05, 11.45], [1.34, 12.3, 12.75], [4.23, 14.89, 12.78], [4.06, 20.3, 12.89], [1.44, 17.76, 12.92], [0.0, 10.88, 14.22], [0.0, 16.31, 14.22], [2.77, 13.6, 14.22], [4.1, 17.76, 15.51], [1.47, 20.3, 15.54], [1.29, 14.87, 15.65], [4.2, 12.33, 15.69], [2.77, 16.31, 16.98], [2.77, 10.88, 16.98], [0.0, 19.03, 16.98], [1.33, 12.33, 18.28], [4.24, 14.87, 18.31], [4.06, 20.3, 18.42], [1.44, 17.76, 18.45], [0.0, 10.88, 19.75], [0.0, 16.31, 19.75], [2.77, 13.6, 19.75], [4.12, 17.84, 21.0], [1.49, 20.26, 21.06], [1.31, 14.88, 21.18], [4.17, 12.28, 21.23], [2.67, 16.49, 22.46], [2.75, 10.75, 22.48], [0.03, 19.02, 22.55], [1.14, 11.99, 23.78], [4.31, 14.99, 23.52], [4.2, 20.32, 24.03], [1.29, 17.71, 24.12], [0.3, 10.24, 25.63], [4.92, 16.46, 25.42], [2.67, 13.63, 24.53], [1.73, 14.97, 26.35], [4.01, 12.43, 26.19], [0.41, 1.82, 39.01], [3.24, 1.82, 39.0], [4.59, 18.11, 39.05], [1.82, 18.23, 39.02], [4.59, 20.98, 38.85], [1.82, 21.12, 38.75], [3.25, 4.8, 38.73], [0.39, 4.8, 38.74], [0.46, 19.43, 36.94], [3.19, 19.43, 36.94], [1.82, 3.1, 36.95], [4.59, 3.17, 36.87], [1.82, 5.94, 36.63], [4.59, 6.04, 36.58], [3.21, 0.59, 36.61], [0.43, 0.59, 36.62], [3.21, 4.36, 34.73], [0.44, 4.36, 34.73], [1.82, 20.67, 34.74], [4.59, 20.73, 34.65], [1.82, 1.8, 34.47], [4.59, 1.85, 34.39], [3.19, 18.16, 34.4], [0.45, 18.16, 34.4], [3.2, 0.18, 32.51], [0.43, 0.19, 32.52], [4.6, 5.61, 32.55], [1.84, 5.7, 32.46], [1.8, 19.33, 32.29], [4.56, 19.41, 32.19], [0.45, 3.1, 32.21], [3.22, 3.1, 32.2], [3.14, 17.78, 30.29], [0.4, 17.76, 30.36], [4.59, 1.44, 30.33], [1.81, 1.55, 30.24], [4.62, 4.3, 30.06], [1.86, 4.41, 29.99], [0.42, 20.65, 30.06], [3.19, 20.67, 30.0], [0.4, 2.72, 28.12], [3.23, 2.69, 28.17], [4.57, 19.01, 28.2], [1.77, 19.21, 27.99], [4.72, 21.76, 27.94], [1.88, 0.21, 27.88], [3.38, 5.65, 27.87], [0.47, 5.72, 27.93], [3.18, 12.69, 39.01], [0.48, 12.69, 39.0], [1.82, 7.23, 39.05], [4.59, 7.35, 39.02], [1.82, 10.1, 38.85], [4.59, 10.24, 38.75], [0.48, 15.67, 38.73], [3.16, 15.67, 38.74], [3.22, 8.55, 36.94], [0.43, 8.55, 36.94], [4.59, 13.97, 36.95], [1.83, 14.04, 36.87], [4.59, 16.82, 36.63], [1.82, 16.92, 36.58], [0.45, 11.46, 36.61], [3.19, 11.46, 36.62], [0.44, 15.24, 34.73], [3.2, 15.24, 34.73], [4.59, 9.8, 34.74], [1.82, 9.85, 34.65], [4.59, 12.68, 34.47], [1.82, 12.73, 34.39], [0.43, 7.29, 34.4], [3.22, 7.29, 34.4], [0.45, 11.05, 32.53], [3.2, 11.05, 32.52], [1.81, 16.49, 32.55], [4.57, 16.57, 32.46], [4.62, 8.45, 32.28], [1.86, 8.54, 32.18], [3.17, 13.99, 32.2], [0.42, 14.0, 32.22], [0.47, 6.91, 30.32], [3.27, 6.9, 30.29], [1.8, 12.31, 30.33], [4.57, 12.43, 30.3], [1.74, 15.16, 30.12], [4.54, 15.28, 29.93], [3.27, 9.82, 29.97], [0.53, 9.79, 30.04], [3.07, 13.65, 28.2], [0.38, 13.53, 28.12], [1.93, 8.15, 28.15], [4.75, 8.31, 27.87], [1.93, 10.96, 27.84], [4.75, 10.98, 28.02], [0.5, 16.55, 27.94], [3.28, 16.6, 27.76]], "largest_force_eV_per_A": 0.028}, "notes_on_the_results": {"warnings": ["ZnGa₂Se₄'s bare levels, and so the dipole, are those of its partly filled plane, and may be far from a real surface's. So may the line-up, where the crystals hardly bond."]}, "run_times": ["structure search with the learned potential PET-MAD and D3 (194 atoms): 314 s on 16 vCPUs (AMD EPYC).", "r²SCAN+rVV10 potentials and edges of a bulk crystal in our DFT code (7 atoms): 11 s on 16 vCPUs (AMD EPYC).", "HSE06 band edges of a bulk crystal in our DFT code (7 atoms): 11 s on 16 vCPUs (AMD EPYC).", "r²SCAN+rVV10 relaxation of a slab in our DFT code, 3 runs (96 to 194 atoms): 215 to 2,095 s each on 16 vCPUs (Intel Xeon).", "r²SCAN+rVV10 single point of a slab in our DFT code (194 atoms): 446 s on 60 vCPUs (Intel Xeon).", "r²SCAN+rVV10 single point of a slab in our DFT code, 2 runs (96 to 98 atoms): 118 to 301 s each on 16 vCPUs (AMD EPYC, Intel Xeon)."]}